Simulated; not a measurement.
{"series": "The cleavage of fcc crystals on (1 1 1), with Si on their sites, 1 in 4 cells", "what_changes": "the crystal", "about": "These values are gathered from the members' own records, and the series may have further members that aren't given here. A pair of members is compared in the methods that have both. The methods disagree on it if two put it in opposite orders, each by more than any stated margin, and it's otherwise too close to tell if one is within that margin. Signs are counted likewise. A percentage is null where the mean size is within the margin. Agreement between methods doesn't show that they're right.", "quantities": [{"quantity": "the change in the relaxed work of separation, in eV for each guest", "methods_and_checks": ["The work of separation is the energy to part the crystal at a cut, per unit area, and so is the sum of the two new faces' energies. The rigid one moves the two sides apart with no atom relaxed, and the traction is its slope with the opening. The relaxed work's change for each guest is the guest's energy on the new face less that in the crystal, which is the segregation energy in Rice and Wang's theory of embrittlement. A negative one weakens the crystal. The number of guests is fixed, as in a fast fracture, and every cell is neutral. r²SCAN relaxed a member in VASP 6.6.1 (a patched build), and any other functional is a single point on its structures, strained to its own lattice but for HSE06 and r²SCAN+rVV10. On the cases calculated so far, the main method missed its check against published measurements, most of them taken from abstracts or at second hand: against solutes' measured enthalpies of segregation to elements' surfaces, the sign was right in 63 of 69. The size was off by 85% (0.33 eV) at the median of 30, and typically 1.7 times the measured one, and the order was right in 87% of the pairs whose measurements differ by over 30%."], "members": [{"member": "Al", "r2SCAN": -0.17, "PBEsol": -0.08, "RPBE": -0.1, "r2SCAN+rVV10": -0.15}, {"member": "Cu", "r2SCAN": -0.48, "PBEsol": -0.42, "RPBE": -0.31, "r2SCAN+rVV10": -0.49}, {"member": "Rh", "r2SCAN": -0.46, "PBEsol": -0.47, "RPBE": -0.39, "r2SCAN+rVV10": -0.51}, {"member": "Ir", "r2SCAN": -0.66, "PBEsol": -0.63, "RPBE": -0.59, "r2SCAN+rVV10": -0.72}, {"member": "Pt", "note": "r²SCAN gives the unstrained Pt moments of up to 0.41 μB, which lower it by 3 meV an atom. It isn't a ferromagnet, so that was taken as the functional's error, and its own atoms were given no moments.", "r2SCAN": -0.66, "PBEsol": -0.73, "RPBE": -0.56, "r2SCAN+rVV10": -0.77}], "agreement": {"margin": 0.03, "all methods": {"on_each_member's_sign": {"agree": 5, "disagree": 0}, "on_each_pair's_order": {"agree": 8, "disagree": 0, "too_close_to_tell": 2}}, "PBEsol against r2SCAN": {"on_each_member's_sign": {"agree": 5, "disagree": 0}, "on_each_pair's_order": {"agree": 8, "disagree": 0, "too_close_to_tell": 2}, "mean_difference": 0.02, "mean_absolute_difference_as_percent_of_the_mean_size": 10.7, "mean_absolute_difference_in_changes_between_members_as_percent_of_their_mean_size": 33.1}, "RPBE against r2SCAN": {"on_each_member's_sign": {"agree": 5, "disagree": 0}, "on_each_pair's_order": {"agree": 8, "disagree": 0, "too_close_to_tell": 2}, "mean_difference": 0.096, "mean_absolute_difference_as_percent_of_the_mean_size": 19.8, "mean_absolute_difference_in_changes_between_members_as_percent_of_their_mean_size": 19.5}, "r2SCAN+rVV10 against r2SCAN": {"on_each_member's_sign": {"agree": 5, "disagree": 0}, "on_each_pair's_order": {"agree": 8, "disagree": 0, "too_close_to_tell": 2}, "mean_difference": -0.042, "mean_absolute_difference_as_percent_of_the_mean_size": 10.3, "mean_absolute_difference_in_changes_between_members_as_percent_of_their_mean_size": 26.3}}}, {"quantity": "the change in the peak of the rigid traction, in per cent", "methods_and_checks": ["The work of separation is the energy to part the crystal at a cut, per unit area, and so is the sum of the two new faces' energies. The rigid one moves the two sides apart with no atom relaxed, and the traction is its slope with the opening. The relaxed work's change for each guest is the guest's energy on the new face less that in the crystal, which is the segregation energy in Rice and Wang's theory of embrittlement. A negative one weakens the crystal. The number of guests is fixed, as in a fast fracture, and every cell is neutral. r²SCAN relaxed a member in VASP 6.6.1 (a patched build), and any other functional is a single point on its structures, strained to its own lattice but for HSE06 and r²SCAN+rVV10. On the cases calculated so far, the main method missed its check against published measurements, most of them taken from abstracts or at second hand: against solutes' measured enthalpies of segregation to elements' surfaces, the sign was right in 63 of 69. The size was off by 85% (0.33 eV) at the median of 30, and typically 1.7 times the measured one, and the order was right in 87% of the pairs whose measurements differ by over 30%."], "members": [{"member": "Al", "r2SCAN": -3.9, "PBEsol": -0.1, "RPBE": -0.8, "r2SCAN+rVV10": -3.6}, {"member": "Cu", "r2SCAN": -6.5, "PBEsol": -5.6, "RPBE": -3.9, "r2SCAN+rVV10": -6.5}, {"member": "Rh", "r2SCAN": -3.7, "PBEsol": -5.2, "RPBE": -3.6, "r2SCAN+rVV10": -4.1}, {"member": "Ir", "r2SCAN": -7.4, "PBEsol": -8.3, "RPBE": -8.0, "r2SCAN+rVV10": -7.6}, {"member": "Pt", "note": "r²SCAN gives the unstrained Pt moments of up to 0.41 μB, which lower it by 3 meV an atom. It isn't a ferromagnet, so that was taken as the functional's error, and its own atoms were given no moments.", "r2SCAN": 4.0, "PBEsol": 0.3, "RPBE": 4.7, "r2SCAN+rVV10": 2.6}], "agreement": {"margin": 1.0, "all methods": {"on_each_member's_sign": {"agree": 3, "disagree": 0, "too_close_to_tell": 2}, "on_each_pair's_order": {"agree": 6, "disagree": 0, "too_close_to_tell": 4}}, "PBEsol against r2SCAN": {"on_each_member's_sign": {"agree": 3, "disagree": 0, "too_close_to_tell": 2}, "on_each_pair's_order": {"agree": 6, "disagree": 0, "too_close_to_tell": 4}, "mean_difference": -0.28, "mean_absolute_difference_as_percent_of_the_mean_size": 42.4, "mean_absolute_difference_in_changes_between_members_as_percent_of_their_mean_size": 68.0}, "RPBE against r2SCAN": {"on_each_member's_sign": {"agree": 4, "disagree": 0, "too_close_to_tell": 1}, "on_each_pair's_order": {"agree": 7, "disagree": 0, "too_close_to_tell": 3}, "mean_difference": 1.18, "mean_absolute_difference_as_percent_of_the_mean_size": 27.8, "mean_absolute_difference_in_changes_between_members_as_percent_of_their_mean_size": 38.7}, "r2SCAN+rVV10 against r2SCAN": {"on_each_member's_sign": {"agree": 5, "disagree": 0}, "on_each_pair's_order": {"agree": 8, "disagree": 0, "too_close_to_tell": 2}, "mean_difference": -0.34, "mean_absolute_difference_as_percent_of_the_mean_size": 9.0, "mean_absolute_difference_in_changes_between_members_as_percent_of_their_mean_size": 14.8}}}]}